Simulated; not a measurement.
{"formula": "ZrPd6Ag", "space_group": "P4/mmm", "property": "plasma frequency and Fermi velocity", "method": {"name": "r²SCAN", "program": "The DFT code and BoltzTraP2 26.3.1", "known_error": "In our tests on 28 metals, its plasma frequencies missed the measured ones by 13% in the median and were mostly too high, most of all in the magnets Fe and FeSn, at 1.7 and 2.6 times the measured."}, "notes": ["BoltzTraP2 interpolated the bands from 7038 irreducible k-points. The sums over the Fermi surface are at 300 K, without spin–orbit coupling. The plasma frequency is Drude's, unscreened. All electrons are taken to have one mean free path λ, which isn't calculated. Correlations that make electrons heavier are left out."], "values": {"plasma_frequency_eV": 4.38, "rms_fermi_velocity_1e5_m_per_s": 4.27, "resistivity_times_mean_free_path_1e-16_ohm_m2": 13.2, "lowest_plasma_frequency_eV": 3.89, "highest_plasma_frequency_eV": 4.61, "resistivity_times_mean_free_path_along_best_axis_1e-16_ohm_m2": 12.4, "resistivity_times_mean_free_path_along_worst_axis_1e-16_ohm_m2": 15.3}, "structure": {"cell": {"a": 5.638, "c": 3.964}, "sites": [["Zr", "1a", 0, 0, 0], ["Pd", "2f", 0, 0.5, 0], ["Pd", "4k", 0.2486, 0.2486, 0.5], ["Ag", "1c", 0.5, 0.5, 0]], "relaxed_in": "r²SCAN", "starting_structure": "a guess, made by putting other elements into another crystal's structure, and relaxing or resizing it with learned potentials"}, "ground_state": {"method": "r²SCAN", "program": "dft", "energy_above_hull_meV_per_atom": 9, "magnetic_order": "none"}, "notes_on_the_results": {"notes": ["The plasma frequency is 4.61 eV in the ab plane and 3.89 along c, with a root mean square of 4.38. On their own k-mesh, these sums have 0.63 states per eV and atom at the Fermi level.", "The resistivity times λ is 12.4 × 10⁻¹⁶ Ω m² in the ab plane and 15.3 along c, with a harmonic mean of 13.2."]}, "run_times": {"this_property": ["r²SCAN single point with band energies, 2 runs (8 atoms, 350 k-points): 15 s (bands at 70 k-points) and 22 s (bands at 165 k-points) on 4 vCPUs (AMD EPYC).", "r²SCAN single point with band energies, 17 runs (8 atoms, 350 k-points): from 10 s (bands at 392 k-points) to 20 s (bands at 1,005 k-points) on 16 vCPUs (AMD EPYC), summing to 4.2 min.", "BoltzTraP2, band interpolation and Boltzmann transport, 5 runs (8 atoms, 7 bands): from 7 s (70 irreducible k-points) to 58 s (2,574 irreducible k-points) on 4 vCPUs (AMD EPYC), summing to 93 s.", "BoltzTraP2, band interpolation and Boltzmann transport (8 atoms, 7 bands, 7,038 irreducible k-points): 6.1 min on 32 vCPUs (AMD EPYC).", "Together these used 4.5 vCPU-hours."]}}